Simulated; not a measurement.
{"formula": "YPt3Al9", "space_group": "R32", "property": "Bader charges", "method": {"name": "r²SCAN, with Bader's analysis of an all-electron density by linearised augmented plane waves (LAPW), on the structure that was relaxed by PAW", "program": "The DFT code, after a first analysis in the DFT code", "known_error": "LAPW is used since a first analysis by PAW showed a very flat density between the atoms. There a small change of the density can create, remove or multiply the electrons outside the atoms, and the DFT code warns that even a small error or strain can change an atom's charge by over 1 e. We give no figure for LAPW's own error, and these values are for one functional, one volume and one k-mesh, and for its default basis. A larger basis can still change or remove a faint maximum."}, "notes": ["Sites are numbered by element in the order of the structure's list, and are given only where an element's atoms differ by 0.05 e or more.", "A Bader charge is not an oxidation state: in a salt it's usually smaller, and in an alloy it also counts how the atoms share the space.", "Our own script averages the atoms' charges, and gives any maximum of the density on a bond between two like atoms of a non-metal or metalloid to those atoms.", "Electrons between the atoms, as in an electride, count as an atom's unless the density has a maximum there.", "The values leave out spin–orbit coupling."], "values": {"mean_charges_e": {"Y": 1.58, "Pt": -4.93, "Al": 1.53}, "charges_of_unlike_sites_e": {"Al1": 1.43, "Al2": 1.4, "Al3": 1.31, "Al4": 1.7, "Al5": 1.39, "Al6": 1.66}, "mean_basin_volumes_Å3": {"Y": 15.5, "Pt": 40.7, "Al": 9.7}, "electrons_outside_the_atoms_per_formula_unit": 0.56}, "structure": {"cell": {"a": 7.468, "c": 28.26}, "sites": [["Y", "6c", 0, 0, 0.1669], ["Pt", "18f", 0, 0.3411, 0.5815], ["Al", "6c", 0, 0, 0.0507], ["Al", "6c", 0, 0, 0.2832], ["Al", "6c", 0, 0, 0.385], ["Al", "9d", 0.3329, 0, 0], ["Al", "9e", 0.2041, 0, 0.5], ["Al", "18f", -0.0001, 0.6719, 0.4357]], "relaxed_in": "r²SCAN", "starting_structure": "a guess, made by putting other elements into a known structure and scaling its cell"}, "ground_state": {"method": "r²SCAN", "program": "dft", "energy_above_hull_meV_per_atom": 0, "magnetic_order": "none"}, "notes_on_the_results": {"notes": ["The density has maxima away from the nuclei, whose 0.56 electrons per formula unit belong to no atom.", "Those maxima are faint: on the way to a nearby nucleus the density falls by at most 0.28%. The charges of a formula unit's atoms add up to the electrons outside the atoms, and so depend on them too.", "Without the faint maxima, the charge of one of Al's sites would be about 0.37 e lower, by a rough estimate that shares each maximum equally among its nearest atoms.", "No other run in this record confirms LAPW's figures."]}, "run_times": {"this_property": ["r²SCAN single point with Bader charges (26 atoms, 196 k-points): 42 s on 16 vCPUs (Intel Xeon).", "r²SCAN all-electron LAPW single point with Bader charges (26 atoms, 196 k-points): 9.1 min on 4 vCPUs (Intel Xeon).", "Together these used 48 vCPU-minutes."]}}